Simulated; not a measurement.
{"subject": "Segregation of Ni to the Σ7 (321)[-111] symmetric tilt boundary of Rh (fcc)", "series": ["Guests at the Σ7 (321)[-111] symmetric tilt boundary of Rh (fcc), in which the guest changes", "Ni at the grain boundaries of Rh (fcc), in which the boundary changes", "Ni at the Σ7 (321)[-111] symmetric tilt boundary of fcc metals, in which the host changes"], "method": "Plane-wave PAW r²SCAN, at a cutoff of 480 eV, with no spin–orbit coupling, zero-point energy or entropy. The periodic cell has 144 sites and one guest for every 0.81 nm² of the boundary, 8.5 Å from its images. Its size is fixed, and its second boundary, whose atoms are held, is 12.4 Å away. The learned potential PET-MAD proposed forms at the boundary from 22 starts. r²SCAN relaxed 6 of those forms, mostly the likeliest to be lowest. The perfect crystal, in a cell of 108 sites, was searched likewise. The starts had the guest both on sites and in holes, and an atom that it replaces goes to the perfect crystal. A guest beside a vacancy wasn't tried, and a large one may lie lower there. Relaxations ran to 0.015 eV/Å, looser than the program's default, on 5 k-points with a Gaussian smearing of 0.25 eV. Each energy is a single point on 29 k-points, at a smearing of 0.15 eV, with a search for lower electronic states, extrapolated to no smearing. In those the program solves a few k-points and interpolates to the rest, which isn't its default, and the search's trials take a coarser mesh. The other cells' meshes are about as dense. The other methods are such single points on r²SCAN's lowest structures, scaled to their own volume of Rh: PBEsol (360 eV, lengths × 0.9943) and RPBE (360 eV, lengths × 1.0142). Neighbours are an element's atoms up to 1.25 times as far as its nearest. A segregation energy is a form's energy less that of the guest's lowest form in the perfect crystal, so a negative one means that the boundary binds it. Whether the guest would dissolve or precipitate isn't tested.", "known_errors": "In our tests on 14 cases in metals, twice the area moved the lowest segregation energy by 0.04 eV on average (6% of the mean size, and at most 0.20 eV), and the change in the work of separation by 0.05 eV on average (5% of the mean size, and at most 0.39 eV). Harder searches on other potentials found a form over 0.05 eV lower, in the bulk or at the boundary, in none of 40 random cases, and on the faces in 1 of 40.", "lab_check": "This sort missed its lab check, of segregation energies in metals. Differences between guests' enthalpies in one metal were off by 0.43 eV, or 139% of their measured size. The median of three of our higher-energy boundaries stood for a polycrystal. Ours is the lowest site's energy at 0 K, while a measurement is made hot, and averages over many sites.", "clean_boundary": {"method": "r²SCAN", "crystal": "fcc", "sigma": 7, "disorientation_deg": 38.21, "energy_J_m2": 1.349, "excess_volume_A": 0.25, "work_of_separation_J_m2": 4.01, "roomiest_hole_radius_A": 2.13, "roomiest_hole_radius_in_the_bulk_A": 1.9, "repeat_in_coincidence_cells": 1, "found_by": "A search of 1,778 trials on interatomic potentials, ranked by the learned PET-MAD, varied the grains' slide, the boundary's number of atoms and its repeat, at the crystal's composition. r²SCAN relaxed the lowest candidates, and this is the lowest of those that ended soundly, or the simplest that ties with it."}, "in_the_perfect_crystal": [{"form": "in place of Rh", "r²SCAN": {"site_without_the_guest": {"neighbours": "12 Rh at a mean 2.69 Å", "Voronoi_volume_A3": 13.7}, "guest_to_neighbours_A": {"Rh": [2.67, 2.67, 2.67, 2.67, 2.67, 2.67, 2.67, 2.67, 2.67, 2.67, 2.67, 2.67]}, "guest_Voronoi_volume_A3": 13.4, "largest_move_of_the_host_A": 0.02, "guest_Bader_charge_e": 0.26, "guest_Hirshfeld_moment_muB": 0.87}, "PBEsol": {"guest_Hirshfeld_moment_muB": 0.0}, "RPBE": {"guest_Hirshfeld_moment_muB": 0.0}}], "at_the_boundary": [{"form": "in place of Rh, 0.5 Å from the plane", "such_places_per_nm2": 7.4, "r²SCAN": {"site_without_the_guest": {"neighbours": "9 Rh at a mean 2.58 Å", "Voronoi_volume_A3": 14.0}, "guest_to_neighbours_A": {"Rh": [2.41, 2.47, 2.51, 2.54, 2.55, 2.55, 2.55, 2.62, 2.62]}, "guest_Voronoi_volume_A3": 13.2, "largest_move_of_the_host_A": 0.08, "guest_Bader_charge_e": 0.17, "guest_Hirshfeld_moment_muB": 0.6, "segregation_energy_eV": -0.23}, "PBEsol": {"guest_Hirshfeld_moment_muB": 0.0}, "RPBE": {"guest_Hirshfeld_moment_muB": 0.0}}, {"form": "in place of Rh, 2.4 Å from the plane", "such_places_per_nm2": 7.4, "r²SCAN": {"site_without_the_guest": {"neighbours": "11 Rh at a mean 2.67 Å", "Voronoi_volume_A3": 14.2}, "guest_to_neighbours_A": {"Rh": [2.56, 2.59, 2.62, 2.63, 2.64, 2.66, 2.66, 2.66, 2.67, 2.67, 2.69]}, "guest_Voronoi_volume_A3": 13.8, "largest_move_of_the_host_A": 0.06, "guest_Bader_charge_e": 0.23, "guest_Hirshfeld_moment_muB": 0.68, "segregation_energy_eV": -0.07}}, {"form": "in place of Rh, 0.8 Å from the plane (the roomiest site)", "such_places_per_nm2": 7.4, "r²SCAN": {"site_without_the_guest": {"neighbours": "10 Rh at a mean 2.68 Å", "Voronoi_volume_A3": 14.9}, "guest_to_neighbours_A": {"Rh": [2.43, 2.5, 2.52, 2.57, 2.58, 2.62, 2.67, 2.82, 2.83, 2.88]}, "guest_Voronoi_volume_A3": 14.3, "largest_move_of_the_host_A": 0.09, "guest_Bader_charge_e": 0.23, "guest_Hirshfeld_moment_muB": 0.64, "segregation_energy_eV": -0.07}}, {"form": "in place of Rh, 3.0 Å from the plane (the tightest site)", "such_places_per_nm2": 7.4, "r²SCAN": {"site_without_the_guest": {"neighbours": "12 Rh at a mean 2.67 Å", "Voronoi_volume_A3": 13.5}, "guest_to_neighbours_A": {"Rh": [2.55, 2.61, 2.62, 2.64, 2.64, 2.65, 2.66, 2.66, 2.66, 2.67, 2.69, 2.73]}, "guest_Voronoi_volume_A3": 13.1, "largest_move_of_the_host_A": 0.06, "guest_Bader_charge_e": 0.24, "guest_Hirshfeld_moment_muB": 0.74, "segregation_energy_eV": -0.06}}, {"form": "in place of Rh, 1.4 Å from the plane", "such_places_per_nm2": 7.4, "r²SCAN": {"site_without_the_guest": {"neighbours": "11 Rh at a mean 2.69 Å", "Voronoi_volume_A3": 14.5}, "guest_to_neighbours_A": {"Rh": [2.51, 2.56, 2.59, 2.6, 2.62, 2.66, 2.68, 2.69, 2.71, 2.75, 2.9]}, "guest_Voronoi_volume_A3": 13.9, "largest_move_of_the_host_A": 0.08, "guest_Bader_charge_e": 0.2, "guest_Hirshfeld_moment_muB": 0.58, "segregation_energy_eV": -0.05}}, {"form": "in place of Rh, 3.4 Å from the plane", "such_places_per_nm2": 7.4, "r²SCAN": {"site_without_the_guest": {"neighbours": "12 Rh at a mean 2.70 Å", "Voronoi_volume_A3": 13.9}, "guest_to_neighbours_A": {"Rh": [2.65, 2.66, 2.66, 2.66, 2.67, 2.67, 2.68, 2.68, 2.69, 2.69, 2.7, 2.74]}, "guest_Voronoi_volume_A3": 13.6, "largest_move_of_the_host_A": 0.04, "guest_Bader_charge_e": 0.27, "guest_Hirshfeld_moment_muB": 0.85, "segregation_energy_eV": -0.04}}], "lowest_form": {"segregation_energy_eV": {"r²SCAN": -0.23, "PBEsol": -0.33, "RPBE": -0.24}, "agreement": "The methods agree on the sign. In r²SCAN, PBEsol and RPBE the boundary binds the guest. They span 0.10 eV, or 30% of the largest."}, "cohesion": {"method": "The cell is parted at the weakest cut that was found for the clean boundary (others may be as weak) by 13 Å of vacuum, with a dipole correction, and relaxed. The change in the work of separation is the guest's energy on the faces less that in its lowest form at the boundary (Rice and Wang's measure), so a positive one strengthens it and a negative one embrittles it. This is ideal brittle parting, with no plasticity, and it matters only as far as the guest gathers there. r²SCAN relaxed 6 of the potential's forms on the faces.", "lab_check": "This sort passed its lab check, of the sign of a guest's effect on cohesion in metals. Most of those measurements are loose, and the size of the change is unchecked.", "doubts": ["Some of these results are doubtful; see the notes after them."], "with_the_guest_in_its_lowest_form_on_or_just_under_either_face": {"form": "0.4 Å beyond the outermost plane of a face, with one Rh site left empty on the other face", "r²SCAN": {"site_without_the_guest": {"neighbours": "6 Rh at a mean 2.62 Å"}, "guest_to_neighbours_A": {"Rh": [2.44, 2.52, 2.53, 2.59, 2.59, 2.6]}, "largest_move_of_the_host_A": 0.09, "guest_Bader_charge_e": 0.21, "guest_Hirshfeld_moment_muB": 1.04, "change_in_work_function_eV": 0.03, "segregation_energy_eV": -0.43}, "PBEsol": {"guest_Hirshfeld_moment_muB": 0.0}, "RPBE": {"guest_Hirshfeld_moment_muB": 0.53}, "change_in_work_of_separation_eV_per_guest": {"r²SCAN": -0.19, "PBEsol": -0.16, "RPBE": -0.14}, "at_this_coverage": {"r²SCAN": {"J_m2": -0.04, "percent_of_the_clean_work": -0.9}}, "agreement": "The methods agree on the sign. In r²SCAN, PBEsol and RPBE it lowers the work of separation of the boundary. They span 0.05 eV, or 26% of the largest."}, "with_the_guest_left_where_that_cut_finds_it": "the same form", "notes_on_the_results": {"doubts": ["In r²SCAN, on the faces, the cell without the guest is magnetic, which may be an artefact."]}}, "structure": {"about": "The lowest form at the boundary, relaxed in r²SCAN, in Å, from the guest outwards. The boundary is normal to z.", "cell": [[8.777, -4.105, 0.0], [2.194, 8.21, 0.0], [0.0, 0.0, 24.875]], "atoms": "Ni 0.00 0.00 0.00; Rh -1.24 -1.58 1.33; Rh -0.21 2.45 -0.27; Rh -1.15 1.21 1.88; Rh -0.09 0.89 -2.38; Rh 1.96 -1.61 -0.27; Rh 2.09 1.22 -0.82; Rh -0.10 -1.76 -1.85; Rh -2.24 -0.29 -1.32; Rh 1.04 -0.29 2.38; Rh -3.30 -0.01 1.07; Rh 3.31 -0.01 1.06; Rh 2.11 -0.58 -2.85; Rh 1.02 -2.88 1.93; Rh -2.29 2.33 -1.87; Rh -2.28 -2.87 -0.83; Rh 1.01 2.33 2.95; Rh -1.15 -0.59 3.93; Rh 3.10 2.47 1.38; Rh 1.09 4.10 1.06; Rh 2.10 2.05 -3.37; Rh -3.47 2.47 1.40; Rh -0.10 -0.88 -4.40; Rh 2.10 -3.20 -2.38; Rh -0.08 3.52 -2.85; Rh -2.29 0.58 -3.88; Rh 4.33 -0.29 -1.35; Rh -2.29 -2.05 -3.38; Rh -0.06 -4.40 -1.35; Rh 2.18 -4.11 0.03; Rh -2.21 4.09 0.02; Rh -1.14 3.81 2.43; Rh 3.21 -1.78 2.96; Rh -4.48 1.25 -0.82; Rh -3.36 -1.78 2.95; Rh 3.22 0.88 3.48; Rh -1.17 -3.21 3.47; Rh -4.60 -1.63 -0.29; Rh -3.36 0.88 3.49; Rh 1.02 -2.05 4.47; Rh -1.18 2.04 4.46; Rh 1.02 0.58 4.97; Rh -0.10 1.77 -4.90; Rh 4.28 2.33 -1.86; Rh -0.10 -3.51 -3.88; Rh -4.47 -0.58 -2.84; Rh 2.11 0.30 -5.40; Rh 4.29 0.59 -3.89; Rh 2.10 -2.33 -4.91; Rh 4.29 -2.05 -3.38; Rh -2.29 3.23 -4.41; Rh 3.25 -4.40 2.44; Rh -2.28 5.00 -2.39; Rh 1.03 -4.69 3.95; Rh -3.36 3.52 3.95; Rh 3.21 -0.88 5.50; Rh 1.01 3.23 5.50; Rh -2.29 -1.18 -5.93; Rh -3.37 -0.88 5.50; Rh -1.18 -2.34 6.00; Rh -1.17 0.29 6.48; Rh -3.36 5.34 1.93; Rh 3.21 -3.52 4.98; Rh -0.08 -0.01 -6.92; Rh -1.18 4.69 4.97; Rh 2.10 2.93 -5.92; Rh -0.09 -2.65 -6.42; Rh -2.28 1.45 -6.42; Rh -0.09 4.41 -5.39; Rh 2.10 -4.98 -4.40; Rh -4.47 0.30 -5.40; Rh 3.21 1.77 6.00; Rh -4.48 -2.33 -4.91; Rh -3.37 1.76 6.01; Rh 1.01 -1.18 7.02; Rh 5.41 2.05 4.47; Rh 4.29 -1.18 -5.93; Rh 1.02 -3.81 6.49; Rh -1.18 2.92 7.02; Rh 1.02 1.45 7.50; Rh 4.30 1.46 -6.42; Rh 2.11 -1.47 -7.44; Rh -0.09 2.64 -7.44; Rh 2.11 1.17 -7.95; Rh 2.11 -4.11 -6.92; Rh -2.28 4.10 -6.92; Rh -3.37 4.40 6.49; Rh 3.21 -2.65 7.51; Rh 3.21 -0.01 8.01; Rh -3.37 -2.66 7.51; Rh -3.37 -0.01 8.01; Rh -1.18 -1.47 8.54; Rh -2.28 -2.93 -7.95; Rh -2.29 -0.30 -8.48; Rh -4.47 -1.47 -7.45; Rh 1.02 4.10 8.01; Rh -0.09 -1.77 -8.94; Rh -1.18 1.17 9.04; Rh -4.47 1.17 -7.95; Rh 3.21 -5.29 7.03; Rh 3.21 2.64 8.54; Rh -0.08 0.89 -9.46; Rh 4.29 -0.30 -8.48; Rh -2.29 2.33 -8.94; Rh -3.37 2.64 8.54; Rh -0.10 -4.41 -8.48; Rh 1.01 -2.93 9.04; Rh 1.00 -0.30 9.57; Rh 4.29 2.33 -8.94; Rh 2.11 -3.21 -9.46; Rh 2.08 -0.59 -9.99; Rh 1.01 2.33 10.03; Rh -1.19 3.80 9.57; Rh -0.12 3.51 -9.99; Rh 3.20 -1.77 10.03; Rh -3.38 -1.77 10.03; Rh 2.10 1.99 -10.51; Rh -2.27 5.00 -9.46; Rh -2.29 -2.12 -10.51; Rh -4.51 -0.59 -9.99; Rh -3.37 5.27 9.04; Rh 3.20 -4.41 9.57; Rh 3.21 0.89 10.55; Rh -1.18 -3.22 10.55; Rh -3.37 0.89 10.55; Rh -1.21 -0.59 11.08; Rh -2.17 0.74 -11.04; Rh -0.16 -0.88 -11.37; Rh 0.03 -3.36 -11.04; Rh 4.30 -2.12 -10.51; Rh -1.19 1.99 11.61; Rh 1.01 -2.12 11.61; Rh 4.41 0.74 -11.04; Rh -2.36 3.23 -11.37; Rh 0.98 -4.70 11.08; Rh -3.41 3.51 11.08; Rh 1.12 0.74 12.14; Rh 2.03 -4.98 -11.37; Rh 3.13 -0.88 -12.42; Rh 0.94 3.23 -12.42; Rh -3.45 -0.88 -12.42; Rh 5.39 1.99 11.61; Rh 3.32 -3.36 12.14; Rh -1.07 4.85 12.14"}, "run_times": ["relaxations with the learned potential PET-MAD, which propose the guest's sites, 3 runs (108 to 144 atoms): 129 to 132 s each on 16 vCPUs (AMD EPYC, Intel Xeon).", "r²SCAN relaxation, 3 runs (108 to 109 atoms): 153 to 916 s each on 8 vCPUs (AMD EPYC).", "r²SCAN single point, with a search for lower electronic states, in the DFT code (108 atoms): 36 s on one H200.", "r²SCAN single point, with a search for lower electronic states, in the DFT code, 2 runs (108 to 144 atoms): 611 to 1,058 s each on 16 vCPUs (AMD EPYC).", "PBEsol stresses of the perfect crystal, for its lattice, in the DFT code (1 atoms): 6 s on 16 vCPUs (AMD EPYC).", "PBEsol single point, with a search for lower electronic states, in the DFT code, 2 runs (108 to 144 atoms): 22 to 27 s each on one H200.", "PBEsol single point, with a search for lower electronic states, in the DFT code (108 atoms): 264 s on 8 vCPUs (AMD EPYC).", "RPBE stresses of the perfect crystal, for its lattice, in the DFT code (1 atoms): 5 s on 16 vCPUs (AMD EPYC).", "RPBE single point, with a search for lower electronic states, in the DFT code, 2 runs (108 to 144 atoms): 25 to 28 s each on one H200.", "RPBE single point, with a search for lower electronic states, in the DFT code (108 atoms): 424 s on 8 vCPUs (AMD EPYC).", "r²SCAN relaxation, 8 runs (144 atoms): 256 to 2,152 s each on 16 vCPUs (AMD EPYC, Intel Xeon).", "r²SCAN single point, with a search for lower electronic states, in the DFT code, 5 runs (144 atoms): 622 to 1,851 s each on 32 vCPUs (AMD EPYC, AMD EPYC 9755).", "r²SCAN single point, with a search for lower electronic states, in the DFT code, 4 runs (144 atoms): 49 to 177 s each on one H100.", "PBEsol single point, with a search for lower electronic states, in the DFT code, 3 runs (144 atoms): 27 to 43 s each on one H100.", "RPBE single point, with a search for lower electronic states, in the DFT code, 3 runs (144 atoms): 29 to 41 s each on one H100.", "r²SCAN relaxation, in which at least one calculation stopped for want of memory: 1,068 s on 16 vCPUs (AMD EPYC).", "r²SCAN relaxation (144 atoms): 402 s on 32 vCPUs (AMD EPYC).", "r²SCAN relaxation, 7 runs (144 to 145 atoms): 28 to 35 s each on one H100."]}